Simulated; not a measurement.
{"series": "On CuCl₂(001), one Cu atom takes one PF₃ after another", "what_changes": "their number", "about": "These values are gathered from the members' own records, and the series may have further members that aren't given here. A pair of members is compared in the methods that have both. The methods disagree on it if two put it in opposite orders, each by more than any stated margin, and it's otherwise too close to tell if one is within that margin. Signs are counted likewise. A percentage is null where the mean size is within the margin. Agreement between methods doesn't show that they're right.", "quantities": [{"quantity": "the energy to take up the last ligand, in eV", "methods_and_checks": ["A model of a step in thermal atomic layer etching. Materials and reagents are varied systematically, so this pair needn't be a known or workable etch. Each value is the energy of its equation's right side less the left, so a large positive one is a very unfavourable step. What isn't in square brackets is a gas. Each gas is the one written molecule, though some would condense or form dimers, as those of Al and Ga do strongly. Plane-wave PAW DFT, with no zero-point terms. Learned potentials proposed the structures, r²SCAN+rVV10 converged them, and any other method is a single point on those. RPBE has no dispersion term, so can put a state that dispersion binds, as it does a large adsorbed molecule, far too high. This sort of step hasn't been checked against measurements on surfaces. With two or more ligands on the atom, one search alone can miss a far lower form. "], "members": [{"member": "1", "note": "[surface] + PF₃ → [Cu with 1 PF₃]. In r²SCAN+rVV10 the last PF₃'s uptake costs energy. Only forms that hold it on this Cu atom were counted, so that state may be a forced one, whose energy includes the cost of opening the site, or a lower form was missed. RPBE and rev-vdW-DF2 are less sure here.", "r²SCAN+rVV10": 0.34, "HSE06-D3(BJ)": 0.52, "rev-vdW-DF2": 0.41, "RPBE": 0.81}, {"member": "2", "note": "[Cu with 1 PF₃] + PF₃ → [Cu with 2 PF₃]. In r²SCAN+rVV10 the first PF₃'s uptake costs 0.34 eV. So the state with one may be a forced one, or have a lower form, which makes the second's uptake look stronger. In r²SCAN+rVV10 another spin of the surface lies within 0.3 eV, which the other methods didn't calculate and may prefer. With 2 PF₃, the Cu atom has moved 3.1 Å from its site, and is already partly removed. On the surface the Cu ion changes its valence. In the surface with 2 PF₃ on its Cu atom, the gap has all but closed in r²SCAN+rVV10, and the methods can differ much over that. RPBE and rev-vdW-DF2 are less sure here. Its own record lists a doubt.", "r²SCAN+rVV10": -0.01, "HSE06-D3(BJ)": 0.75, "rev-vdW-DF2": -0.36, "RPBE": 0.09}], "agreement": {"margin": 0.03, "all methods but RPBE": {"on_each_member's_sign": {"agree": 1, "disagree": 1}, "on_each_pair's_order": {"agree": 0, "disagree": 1}}, "all methods": {"on_each_member's_sign": {"agree": 1, "disagree": 1}, "on_each_pair's_order": {"agree": 0, "disagree": 1}}, "HSE06-D3(BJ) against r²SCAN+rVV10": {"on_each_member's_sign": {"agree": 1, "disagree": 0, "too_close_to_tell": 1}, "on_each_pair's_order": {"agree": 0, "disagree": 1}, "mean_difference": 0.47, "mean_absolute_difference_as_percent_of_the_mean_size": 268.6, "mean_absolute_difference_in_changes_between_members_as_percent_of_their_mean_size": 165.7}, "rev-vdW-DF2 against r²SCAN+rVV10": {"on_each_member's_sign": {"agree": 1, "disagree": 0, "too_close_to_tell": 1}, "on_each_pair's_order": {"agree": 1, "disagree": 0}, "mean_difference": -0.14, "mean_absolute_difference_as_percent_of_the_mean_size": 120.0, "mean_absolute_difference_in_changes_between_members_as_percent_of_their_mean_size": 120.0}, "RPBE against r²SCAN+rVV10": {"on_each_member's_sign": {"agree": 1, "disagree": 0, "too_close_to_tell": 1}, "on_each_pair's_order": {"agree": 1, "disagree": 0}, "mean_difference": 0.285, "mean_absolute_difference_as_percent_of_the_mean_size": 162.9, "mean_absolute_difference_in_changes_between_members_as_percent_of_their_mean_size": 105.7}}}, {"quantity": "the energy for the atom to leave with its ligands, in eV", "methods_and_checks": ["A model of a step in thermal atomic layer etching. Materials and reagents are varied systematically, so this pair needn't be a known or workable etch. Each value is the energy of its equation's right side less the left, so a large positive one is a very unfavourable step. What isn't in square brackets is a gas. Each gas is the one written molecule, though some would condense or form dimers, as those of Al and Ga do strongly. Plane-wave PAW DFT, with no zero-point terms. Learned potentials proposed the structures, r²SCAN+rVV10 converged them, and any other method is a single point on those. RPBE has no dispersion term, so can put a state that dispersion binds, as it does a large adsorbed molecule, far too high. This sort of step hasn't been checked against measurements on surfaces. With two or more ligands on the atom, one search alone can miss a far lower form. "], "members": [{"member": "1", "note": "[Cu with 1 PF₃] → [vacancy] + CuCl₂(PF₃). In r²SCAN+rVV10 the last PF₃'s uptake costs energy. Only forms that hold it on this Cu atom were counted, so that state may be a forced one, whose energy includes the cost of opening the site, or a lower form was missed. HSE06-D3(BJ), RPBE and rev-vdW-DF2 are less sure here.", "r²SCAN+rVV10": 2.36, "HSE06-D3(BJ)": 2.47, "rev-vdW-DF2": 1.85, "RPBE": 0.15}, {"member": "2", "note": "[Cu with 2 PF₃] → [vacancy] + CuCl₂(PF₃)₂. In r²SCAN+rVV10 another spin of the surface lies within 0.3 eV, which the other methods didn't calculate and may prefer. With 2 PF₃, the Cu atom has moved 3.1 Å from its site, and is already partly removed. On the surface the Cu ion changes its valence. In the surface with 2 PF₃ on its Cu atom, the gap has all but closed in r²SCAN+rVV10, and the methods can differ much over that. HSE06-D3(BJ), RPBE and rev-vdW-DF2 are less sure here. Its own record lists a doubt.", "r²SCAN+rVV10": 1.83, "HSE06-D3(BJ)": 1.29, "rev-vdW-DF2": 1.88, "RPBE": 0.02}], "agreement": {"margin": 0.03, "all methods but RPBE": {"on_each_member's_sign": {"agree": 2, "disagree": 0}, "on_each_pair's_order": {"agree": 0, "disagree": 0, "too_close_to_tell": 1}}, "all methods": {"on_each_member's_sign": {"agree": 1, "disagree": 0, "too_close_to_tell": 1}, "on_each_pair's_order": {"agree": 0, "disagree": 0, "too_close_to_tell": 1}}, "HSE06-D3(BJ) against r²SCAN+rVV10": {"on_each_member's_sign": {"agree": 2, "disagree": 0}, "on_each_pair's_order": {"agree": 1, "disagree": 0}, "mean_difference": -0.215, "mean_absolute_difference_as_percent_of_the_mean_size": 15.5, "mean_absolute_difference_in_changes_between_members_as_percent_of_their_mean_size": 122.6}, "rev-vdW-DF2 against r²SCAN+rVV10": {"on_each_member's_sign": {"agree": 2, "disagree": 0}, "on_each_pair's_order": {"agree": 0, "disagree": 0, "too_close_to_tell": 1}, "mean_difference": -0.23, "mean_absolute_difference_as_percent_of_the_mean_size": 13.4, "mean_absolute_difference_in_changes_between_members_as_percent_of_their_mean_size": 105.7}, "RPBE against r²SCAN+rVV10": {"on_each_member's_sign": {"agree": 1, "disagree": 0, "too_close_to_tell": 1}, "on_each_pair's_order": {"agree": 1, "disagree": 0}, "mean_difference": -2.01, "mean_absolute_difference_as_percent_of_the_mean_size": 95.9, "mean_absolute_difference_in_changes_between_members_as_percent_of_their_mean_size": 75.5}}}, {"quantity": "the energy of the whole removal from this site, in eV", "methods_and_checks": ["A model of a step in thermal atomic layer etching. Materials and reagents are varied systematically, so this pair needn't be a known or workable etch. Each value is the energy of its equation's right side less the left, so a large positive one is a very unfavourable step. What isn't in square brackets is a gas. Each gas is the one written molecule, though some would condense or form dimers, as those of Al and Ga do strongly. Plane-wave PAW DFT, with no zero-point terms. Learned potentials proposed the structures, r²SCAN+rVV10 converged them, and any other method is a single point on those. RPBE has no dispersion term, so can put a state that dispersion binds, as it does a large adsorbed molecule, far too high. This sort of step hasn't been checked against measurements on surfaces. With two or more ligands on the atom, one search alone can miss a far lower form. "], "members": [{"member": "1", "note": "[surface] + PF₃ → [vacancy] + CuCl₂(PF₃). HSE06-D3(BJ), RPBE and rev-vdW-DF2 are less sure here.", "r²SCAN+rVV10": 2.7, "HSE06-D3(BJ)": 3.0, "rev-vdW-DF2": 2.26, "RPBE": 0.96}, {"member": "2", "note": "[surface] + 2 PF₃ → [vacancy] + CuCl₂(PF₃)₂. HSE06-D3(BJ), RPBE and rev-vdW-DF2 are less sure here. Its own record lists a doubt.", "r²SCAN+rVV10": 2.15, "HSE06-D3(BJ)": 2.56, "rev-vdW-DF2": 1.92, "RPBE": 0.92}], "agreement": {"margin": 0.03, "all methods but RPBE": {"on_each_member's_sign": {"agree": 2, "disagree": 0}, "on_each_pair's_order": {"agree": 1, "disagree": 0}}, "all methods": {"on_each_member's_sign": {"agree": 2, "disagree": 0}, "on_each_pair's_order": {"agree": 1, "disagree": 0}}, "HSE06-D3(BJ) against r²SCAN+rVV10": {"on_each_member's_sign": {"agree": 2, "disagree": 0}, "on_each_pair's_order": {"agree": 1, "disagree": 0}, "mean_difference": 0.355, "mean_absolute_difference_as_percent_of_the_mean_size": 14.6, "mean_absolute_difference_in_changes_between_members_as_percent_of_their_mean_size": 20.0}, "rev-vdW-DF2 against r²SCAN+rVV10": {"on_each_member's_sign": {"agree": 2, "disagree": 0}, "on_each_pair's_order": {"agree": 1, "disagree": 0}, "mean_difference": -0.335, "mean_absolute_difference_as_percent_of_the_mean_size": 13.8, "mean_absolute_difference_in_changes_between_members_as_percent_of_their_mean_size": 38.2}, "RPBE against r²SCAN+rVV10": {"on_each_member's_sign": {"agree": 2, "disagree": 0}, "on_each_pair's_order": {"agree": 1, "disagree": 0}, "mean_difference": -1.49, "mean_absolute_difference_as_percent_of_the_mean_size": 61.2, "mean_absolute_difference_in_changes_between_members_as_percent_of_their_mean_size": 92.7}}}, {"quantity": "the energy of the whole removal from the bulk crystal, in eV", "methods_and_checks": ["A model of a step in thermal atomic layer etching. Materials and reagents are varied systematically, so this pair needn't be a known or workable etch. Each value is the energy of its equation's right side less the left, so a large positive one is a very unfavourable step. What isn't in square brackets is a gas. Each gas is the one written molecule, though some would condense or form dimers, as those of Al and Ga do strongly. Plane-wave PAW DFT, with no zero-point terms. Learned potentials proposed the structures, r²SCAN+rVV10 converged them, and any other method is a single point on those. RPBE has no dispersion term, so can put a state that dispersion binds, as it does a large adsorbed molecule, far too high. This sort of step hasn't been checked against measurements on surfaces. With two or more ligands on the atom, one search alone can miss a far lower form. "], "members": [{"member": "1", "note": "[Cu's share of the crystal] + PF₃ → CuCl₂(PF₃).", "r²SCAN+rVV10": 1.15, "HSE06-D3(BJ)": 1.4, "rev-vdW-DF2": 1.03, "RPBE": 0.24}, {"member": "2", "note": "[Cu's share of the crystal] + 2 PF₃ → CuCl₂(PF₃)₂. Its own record lists a doubt.", "r²SCAN+rVV10": 0.6, "HSE06-D3(BJ)": 0.97, "rev-vdW-DF2": 0.7, "RPBE": 0.2}], "agreement": {"margin": 0.03, "all methods but RPBE": {"on_each_member's_sign": {"agree": 2, "disagree": 0}, "on_each_pair's_order": {"agree": 1, "disagree": 0}}, "all methods": {"on_each_member's_sign": {"agree": 2, "disagree": 0}, "on_each_pair's_order": {"agree": 1, "disagree": 0}}, "HSE06-D3(BJ) against r²SCAN+rVV10": {"on_each_member's_sign": {"agree": 2, "disagree": 0}, "on_each_pair's_order": {"agree": 1, "disagree": 0}, "mean_difference": 0.31, "mean_absolute_difference_as_percent_of_the_mean_size": 35.4, "mean_absolute_difference_in_changes_between_members_as_percent_of_their_mean_size": 21.8}, "rev-vdW-DF2 against r²SCAN+rVV10": {"on_each_member's_sign": {"agree": 2, "disagree": 0}, "on_each_pair's_order": {"agree": 1, "disagree": 0}, "mean_difference": -0.01, "mean_absolute_difference_as_percent_of_the_mean_size": 12.6, "mean_absolute_difference_in_changes_between_members_as_percent_of_their_mean_size": 40.0}, "RPBE against r²SCAN+rVV10": {"on_each_member's_sign": {"agree": 2, "disagree": 0}, "on_each_pair's_order": {"agree": 1, "disagree": 0}, "mean_difference": -0.655, "mean_absolute_difference_as_percent_of_the_mean_size": 74.9, "mean_absolute_difference_in_changes_between_members_as_percent_of_their_mean_size": 92.7}}}]}